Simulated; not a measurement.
{"formula": "La10Ge3Se7", "space_group": "C2/m", "property": "Bader charges", "method": {"name": "r²SCAN+rVV10, with Bader's analysis of the density", "program": "our DFT code", "known_error": "In our tests on over 100 crystals, our DFT code's and VASP's mean charges of an element differed by 0.01 e in the median, and by about 0.3 e at most, in perchlorates, where our DFT code's match a calculation with all the electrons."}, "notes": ["A Bader charge is not an oxidation state: in a salt it's usually smaller, and in an alloy it also counts how the atoms share the space.", "Our own script averages the atoms' charges, and gives any maximum of the density on a bond between two like atoms of a non-metal or metalloid to those atoms.", "Electrons between the atoms, as in an electride, count as an atom's unless the density has a maximum there."], "values": {"mean_charges_e": {"La": 1.58, "Ge": -1.89, "Se": -1.45}, "mean_basin_volumes_Å3": {"La": 23.6, "Ge": 36.4, "Se": 33.5}}, "structure": {"cell": {"a": 7.525, "b": 21.694, "c": 7.535, "beta": 109.55}, "sites": [["La", "4i", 0.2461, 0, 0.7551], ["La", "8j", 0.25, 0.2985, 0.2576], ["La", "8j", 0.2493, 0.4001, 0.7499], ["Ge", "2a", 0, 0, 0], ["Ge", "4h", 0, 0.3013, 0.5], ["Se", "2d", 0, 0.5, 0.5], ["Se", "4g", 0, 0.2001, 0], ["Se", "4g", 0, 0.3998, 0], ["Se", "4h", 0, 0.0993, 0.5]], "relaxed_in": "r²SCAN+rVV10", "starting_structure": "a guess, made by putting other elements into another crystal's structure, and relaxing or resizing it with learned potentials"}, "ground_state": {"method": "r²SCAN+rVV10", "program": "our DFT code", "energy_above_hull_meV_per_atom": 0, "magnetic_order": "none"}, "run_times": {"this_property": ["Our DFT code, r²SCAN+rVV10 single point with Bader charges (20 atoms, 192 k-points): 43 s on 16 vCPUs (AMD EPYC)."]}}